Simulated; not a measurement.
{"formula": "Y2AgSn3", "space_group": "Fmmm", "property": "plasma frequency and Fermi velocity", "method": {"name": "r²SCAN", "program": "The DFT code and BoltzTraP2 26.3.1", "known_error": "In our tests on 28 metals, its plasma frequencies missed the measured ones by 13% in the median and were mostly too high, most of all in the magnets Fe and FeSn, at 1.7 and 2.6 times the measured."}, "notes": ["BoltzTraP2 interpolated the bands from 2189 irreducible k-points. The sums over the Fermi surface are at 300 K, without spin–orbit coupling. The plasma frequency is Drude's, unscreened. All electrons are taken to have one mean free path λ, which isn't calculated. Correlations that make electrons heavier are left out."], "caution": "The crystal's structure or ground state is in some doubt; see the notes after the results.", "structure": {"cell": {"a": 10.166, "b": 7.085, "c": 16.566}, "sites": [["Y", "8f", 0.25, 0.25, 0.25], ["Y", "8h", 0, 0.2424, 0], ["Ag", "8i", 0, 0, 0.3326], ["Sn", "8i", 0, 0, 0.1674], ["Sn", "16n", 0.2632, 0, 0.0862]], "relaxed_in": "r²SCAN", "starting_structure": "a guess, made by putting other elements into a known structure and scaling its cell"}, "values": {"plasma_frequency_eV": 3.39, "rms_fermi_velocity_1e5_m_per_s": 5.65, "resistivity_times_mean_free_path_1e-16_ohm_m2": 25.7, "lowest_plasma_frequency_eV": 3.01, "highest_plasma_frequency_eV": 3.95, "resistivity_times_mean_free_path_along_best_axis_1e-16_ohm_m2": 19.5, "resistivity_times_mean_free_path_along_worst_axis_1e-16_ohm_m2": 31.0}, "ground_state": {"method": "r²SCAN", "program": "dft", "energy_above_hull_meV_per_atom": 185, "magnetic_order": "none"}, "notes_on_the_results": {"notes": ["The plasma frequency is 3.95 eV along b, 3.14 along a and 3.01 along c, with a root mean square of 3.39. On their own k-mesh, these sums have 0.34 states per eV and atom at the Fermi level.", "The resistivity times λ is 19.5 × 10⁻¹⁶ Ω m² along b, 30.1 along c and 31.0 along a, with a harmonic mean of 25.7.", "The remaining notes are on the crystal's structure and ground state.", "The crystal's relaxation moved far from the starting structure."]}, "run_times": {"this_property": ["r²SCAN single point with band energies, 10 runs (12 atoms, 189 k-points): from 11 s (bands at 51 k-points) to 58 s (bands at 1,095 k-points) on 16 vCPUs, summing to 6.0 min.", "BoltzTraP2, band interpolation and Boltzmann transport, 5 runs (12 atoms): from 3 s (6 bands, 51 irreducible k-points) to 26 s (7 bands, 2,189 irreducible k-points) on 4 vCPUs (AMD EPYC), summing to 44 s.", "Together these used 98 vCPU-minutes."]}}